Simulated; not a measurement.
{"title": "Diffusion of Au through ZrB₂, as an interstitial", "series": ["Au in conducting borides, oxides and phosphides, between the sites", "Guests in ZrB₂, between the sites"], "method": "Plane-wave PAW DFT in our DFT code, in a neutral periodic cell of the ideal crystal, of fixed size, at 0 K, with no zero-point energy or spin–orbit coupling. The learned potentials PET-MAD-S 1.6 and PET-OMat-S 1.0 proposed starting structures, and give none of the values. r²SCAN relaxed them with quicker settings: a 2×2×2 k-mesh, a smearing of 0.2 eV, coarser grids, larger cores for a host's late metals, and plane waves that fade out around 390 eV. r²SCAN's energies are single points at those structures, on a 5×5×5 mesh (interpolated from a coarser one) with that cutoff at 450 eV and a search for lower electronic and magnetic states, and are extrapolated from a smearing of 0.1 eV to none. PBEsol, RPBE and optB86b-vdW gave single points on the coarse mesh, with spin only where r²SCAN has moments and with those structures stretched to each one's own lattice, and take r²SCAN's correction for the mesh.", "search": "As the barrier was high, each potential led a search of its own. In the one that is kept, the potential found 17 forms and tried 128 paths between them. Over both, r²SCAN made 103 relaxations, screened the saddles that could matter by single points, and made 93 climbing-image elastic bands, from bent starts. No saddle's vibrations were calculated. The search lets the guest push out a host atom that stays near, but adds no other defect to the ideal crystal. This is diffusion through the perfect lattice, while in a real film grain boundaries are often much faster.", "definitions": "The migration barrier is the highest saddle of the lowest path found on which the guest can travel without end, over the defect's lowest form. The highest saddle over the guest's own element is the solution energy plus the barrier. The guest comes from face-centred cubic Au. A relaxation volume is by how much the defect would swell the crystal at a fixed shape (which the bulk modulus also assumes), and directions are on the conventional cell's three axes.", "known_errors": "Interstitials' barriers in compounds haven't been checked against measurements. In tests, a final mesh 1.6 times as dense moved 9 barriers by 0.01 eV on average (0.4% of their size, and 0.03 eV at most), and 21 vacancies' formation energies by 0.03 eV on average (1.4% of their size, and 0.13 eV at most). Cells of twice the size moved 14 barriers by 0.09 eV on average (3.0% of their size, and 0.39 eV at most), and 12 vacancies' formation energies by 0.07 eV on average (2.3% of their size, and 0.29 eV at most). VASP in our DFT code's place moved 7 barriers by 0.01 eV on average (0.3% of their size, and 0.02 eV at most), and 4 vacancies' formation energies by 0.01 eV on average (0.3% of their size, and 0.02 eV at most). The search can miss a lower path or form. Of 53 routes that a test searched again, twice as hard and with other potentials, 4 ended with a saddle or a resting form over 0.1 eV lower, and 2 with one that much higher, by up to 23% of the barrier. ", "doubts": ["Some of these results are doubtful; see the notes after them."], "host": {"name": "ZrB₂", "structure": "AlB₂ type", "space_group": "P6/mmm (191)", "r²SCAN lattice constants, Å": [3.168, 3.168, 3.551], "r²SCAN bulk modulus, GPa": 243, "supercell": "192 sites, at least 12.67 Å from their images", "formation energy, eV per atom": {"r²SCAN": -1.07, "PBEsol": -1.08, "RPBE": -1.0, "optB86b-vdW": -1.05}, "r²SCAN mean Bader charges, e": {"Zr": 1.65, "B": -0.83}, "r²SCAN chemical potentials, in eV from the pure elements'": {"Zr-rich": {"Zr": 0.0, "B": -1.6}, "B-rich": {"Zr": -3.2, "B": 0.0}}}, "values": {"migration barrier, eV": {"r²SCAN": 4.91, "PBEsol": 4.73, "RPBE": 4.64, "optB86b-vdW": 4.74}, "solution energy, eV": {"r²SCAN": 8.85, "PBEsol": 8.96, "RPBE": 8.72, "optB86b-vdW": 8.83}, "highest saddle over the guest's own element, eV": {"r²SCAN": 13.75, "PBEsol": 13.69, "RPBE": 13.36, "optB86b-vdW": 13.57}, "directions": "That barrier is for travel within the (0 0 1) plane or any equivalent.", "migration barrier in all three dimensions (an upper bound), eV": {"r²SCAN": 5.13, "PBEsol": 4.84, "RPBE": 4.95, "optB86b-vdW": 4.92}, "with the guest never resting on a host atom's site": {"lowest such form over the lowest of all, eV": {"r²SCAN": 4.65, "PBEsol": 4.46, "RPBE": 4.43, "optB86b-vdW": 4.48}, "migration barrier from that form, eV": {"r²SCAN": 0.37, "PBEsol": 0.31, "RPBE": 0.38, "optB86b-vdW": 0.35}}, "agreement": "r²SCAN, PBEsol, RPBE and optB86b-vdW put the migration barrier from 4.64 to 4.91 eV, a spread of 5% of r²SCAN's value."}, "rates": {"about": "Each is log₁₀ of a rate in s⁻¹, as ν exp(−E/kT) with that functional's energy. ν is 7.5 THz, the frequency in a sine-shaped well of the limiting hop's r²SCAN height, length and mass. That leaves out the entropy and the number of equivalent hops, which can add two or more decades, and an error of 0.1 eV is 0.75 decades at 400 °C.", "one interstitial's passages over the highest saddle": {"100 °C": {"r²SCAN": -53.4, "PBEsol": -51.1, "RPBE": -49.8, "optB86b-vdW": -51.2}, "400 °C": {"r²SCAN": -23.9, "PBEsol": -22.6, "RPBE": -21.9, "optB86b-vdW": -22.6}, "800 °C": {"r²SCAN": -10.2, "PBEsol": -9.4, "RPBE": -8.9, "optB86b-vdW": -9.4}}}, "the lowest form, in r²SCAN": {"form": "The guest is on a site of B, 0.05 Å from its centre. Empty or shared site: B (1.8 Å from the guest). An atom of B (2.1 Å from the guest) lies off the sites, 1.45 Å from an atom of B. An atom of B (2.1 Å from the guest) lies off the sites, 1.45 Å from an atom of B.", "guest's nearest atoms' distances, Å": {"B": [2.09, 2.09, 2.11, 2.11], "Zr": [2.68, 2.68, 2.7, 2.7, 2.7, 2.7]}, "guest's moment, μB": 0.0, "relaxation volume, Å³": 30.4, "atoms around the guest (x y z from it, Å)": "B -0.03 2.09 0.00; B -1.82 -1.02 0.00; B 1.36 -1.62 0.00; B 2.08 -0.36 0.00; Zr -1.68 0.97 1.85; Zr -1.68 0.97 -1.85; Zr 1.62 1.05 1.89; Zr -0.10 -1.93 -1.89; Zr -0.10 -1.93 1.89; Zr 1.62 1.05 -1.89; B -1.62 2.81 0.00; B -3.25 0.00 0.00; B 1.57 2.85 0.00; B -1.69 -2.78 0.00; B 1.45 -3.12 0.00; B 3.43 0.31 0.00"}, "the highest saddle, in r²SCAN": {"on a hop in which": "an atom of B moves 1.55 Å and the guest moves 1.22 Å", "guest's nearest atoms' distances, Å": {"B": [1.86, 1.88], "Zr": [2.4]}, "guest's Bader charge, e": -1.31, "guest's Bader volume, Å³": 17.3, "guest's moment, μB": 0.0, "relaxation volume, Å³": 32.1, "atoms around the guest (x y z from it, Å)": "B -0.04 -1.70 -0.73; B -0.03 1.72 -0.78; Zr 1.82 0.24 1.54; Zr -1.86 0.24 1.52; B 1.64 -1.76 -0.53; B -1.70 -1.76 -0.53; B 1.61 2.17 -0.54; B -1.66 2.17 -0.54; Zr 1.57 0.22 -2.34; Zr -1.62 0.22 -2.34; Zr -0.02 -2.58 1.40; B -0.02 -0.70 3.12; Zr -0.02 2.96 1.29; B 3.14 -0.71 -0.49; B -3.19 -0.71 -0.49; B -0.02 1.13 3.11; B 3.13 1.13 -0.49; B -3.18 1.14 -0.49"}, "path": {"about": "Energies here are r²SCAN's with the quicker settings, over form A, which is the lowest with the final ones. These hops can be repeated without end, and each round advances the guest by 1.58 Å along [1 1 0] on average.", "forms": {"A": {"energy, eV": 0.0, "form": "The guest is on a site of B, 0.05 Å from its centre. Empty or shared site: B (1.8 Å from the guest). An atom of B (2.1 Å from the guest) lies off the sites, 1.45 Å from an atom of B. An atom of B (2.1 Å from the guest) lies off the sites, 1.45 Å from an atom of B."}, "B": {"energy, eV": 0.74, "form": "The guest is on a site of B, 0.15 Å from its centre. Empty or shared site: B (3.0 Å from the guest). An atom of B (2.4 Å from the guest) lies off the sites, 1.5 Å from an atom of B. An atom of B (3.3 Å from the guest) lies off the sites, 1.5 Å from an atom of B."}, "C": {"energy, eV": 1.15, "form": "The guest is on a site of B, 0.0 Å from its centre. An atom of B (2.0 Å from the guest) lies off the sites, 1.67 Å from an atom of B."}, "D": {"energy, eV": 4.67, "form": "The guest lies off the sites, 1.22 Å from the nearest."}}, "hops": [{"from": "A", "to": "B", "in which": "an atom of B moves 0.94 Å and an atom of B moves 0.86 Å", "top, eV": 1.33}, {"from": "B", "to": "C", "in which": "an atom of B moves 1.05 Å", "top, eV": 1.31}, {"from": "C", "to": "D", "in which": "an atom of B moves 1.55 Å and the guest moves 1.22 Å", "top, eV": 4.91}, {"from": "D", "to": "C", "in which": "an atom of B moves 1.55 Å and the guest moves 1.22 Å", "top, eV": 4.91}, {"from": "C", "to": "B", "in which": "an atom of B moves 1.05 Å", "top, eV": 1.31}, {"from": "B", "to": "A", "in which": "an atom of B moves 0.94 Å and an atom of B moves 0.86 Å", "top, eV": 1.33}]}, "notes_on_the_results": {"doubts": ["The search stopped with hops still untried that might give a lower path."]}, "run_times": ["r²SCAN relaxation of the perfect supercell, in our DFT code (192 atoms): 78 s on 16 vCPUs (AMD EPYC).", "r²SCAN single points at the full cutoff, on the fine mesh with a search for lower electronic states, and on the coarse mesh, in our DFT code (192 atoms): 702 s on 16 vCPUs (AMD EPYC).", "single points in PBEsol, RPBE, optB86b-vdW, in our DFT code (192 atoms): 159 s on 8 vCPUs (AMD EPYC).", "relaxations of a reference crystal or molecule in each functional, in our DFT code, 8 runs (1 to 36 atoms): 7 to 37 s each on 8 vCPUs (AMD EPYC, Intel Xeon).", "a search for forms and paths with the learned potential PET-OMat-S 1.0, which only proposes structures (193 atoms): 6,143 s on 8 vCPUs (AMD EPYC).", "a stretch of the search for the lowest path, which is many r²SCAN relaxations and elastic bands, in our DFT code, 5 runs (193 atoms): 2,817 to 5,737 s each on 16 vCPUs (AMD EPYC).", "a stretch of the search for the lowest path, which is many r²SCAN relaxations and elastic bands, in our DFT code, 2 runs (193 atoms): 575 to 2,608 s each on one H100.", "a search for forms and paths with the learned potential PET-MAD-S 1.6, which only proposes structures (193 atoms): 10,135 s on 8 vCPUs (Intel Xeon).", "r²SCAN single points at the full cutoff, on the fine mesh with a search for lower electronic states, and on the coarse mesh, in our DFT code, 5 runs (193 atoms): 34 to 51 s each on one H100.", "single points in PBEsol, RPBE, optB86b-vdW, in our DFT code (193 atoms): 34 s on one H100."]}